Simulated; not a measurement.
{"step": "acac* + N2H4* → Hacac* + NH2NH*", "abbreviations": {"Hacac": "acetylacetone (enol), C5H8O2", "acac": "acetylacetonate, C5H7O2"}, "face": "Ru(0001)", "method": "r²SCAN+rVV10 single points in two plane-wave PAW programs, our DFT code and VASP 6.6.1 (at 600 eV, mostly on its GW or hard potentials, with real-space projectors and from a rough start in RPBE), on a saddle and the minima on its two sides, as rev-vdW-DF2 made them from a learned potential's path. They share the slab of 64 atoms, the k-mesh and the smearing. Both values are without spin, so that they can be compared. rev-vdW-DF2 found no moment at the saddle, though r²SCAN may have a lower, magnetic state. The minima needn't be the lowest states of the reactants and products, and a star marks what is adsorbed. This tests the programs, and says nothing of the functional's own error.", "bonded": {"before": "C to 1 Ru (×3); O to 1 Ru; O to 2 Ru; N to 1 Ru (×2)", "top": "C to 1 Ru (×3); O to 1 Ru; O to 2 Ru; N to 1 Ru (×2)", "after": "C to 1 Ru (×3); O to 1 Ru; O to 2 Ru; N to 1 Ru (×2)"}, "top_above_the_minimum_before_it_eV": {"our DFT code": 0.455, "VASP": 0.452, "difference": "0.003 eV, 0.7% of their mean size"}, "top_above_the_minimum_after_it_eV": {"our DFT code": 0.039, "VASP": 0.041, "difference": "0.002 eV, of values near zero"}, "run_times": ["r²SCAN+rVV10 single point on a slab in our DFT code, with a search for lower electronic states, 3 runs (84 atoms): 150 to 220 s each on 16 vCPUs (AMD EPYC)."]}